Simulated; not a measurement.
{"material": "P6/mmm ThIr₅(0001) on P2₁ Te₂O₅(001)", "family": "metals on semiconductors and insulators", "design": {"substrate": "Te2O5", "film": "ThIr5", "fit": 1}, "method": "One abrupt interface between two stoichiometric slabs in vacuum, at 0 K, with the film strained to the substrate. Indices are on the axes of each space group's standard setting. Each crystal was relaxed beforehand in r²SCAN+rVV10 in VASP. The learned potential PET-MAD ranked its faces and endings, and with D3 chose the arrangement, and but for magnetic metals and some other magnets set the film's thinning and inner displacements and each slab's far face, which DFT holds as they are. r²SCAN+rVV10 in our DFT code (PAW, 480 eV, dipole correction) relaxed up to 6 Å on each side of the interface, and the same atoms of each slab alone, for up to three pairs of endings. The values are those of the pair with the highest work of separation less the cost of its two cuts, which is the potential's less what the bare slabs gain in DFT. Band edges are those of the unstrained bulk crystals in HSE06, plus any spin–orbit shift from r²SCAN in VASP, lined up by the atoms' potentials in each slab's middle, and followed to the interface along any field there.", "check_against_measurements": {"summary": "The barriers were compared with published measurements on 249 pairs, whatever face was measured and with a pair's two barriers related by its measured gap, and were 0.45 eV off for electrons and 0.53 for holes (root mean square), with the largest misses on wide gaps. Their differences between two substrates under one metal beat predicting none, though for electrons only narrowly without the gaps of over 5 eV, but those between two metals on one substrate didn't: they were 0.44 eV off against 0.38, though 70% of those measured at 0.2 eV or more had the right sign. The works were compared with those of 62 pairs, mostly from liquid drops on ceramics or glass and then raised by 28% (the median by which the solid metals' calculated surface energies exceed their liquids' measured surface tensions), and were 0.76 J/m² too high on average, most of all on nitrides, SiC and diamond, and their differences were worse than predicting none (1.04 against 0.54 J/m²). The dipole is unchecked. Where two metals' barriers were calculated to differ by 0.65 eV or more, the measured difference was typically a third of that, so a ranking of metals is the calculation's, and may not hold in real contacts. The 25 electron barriers that were calculated at 0.6 eV or less, with 1.5 eV or more for holes, were 0.5 eV too low on average. About a fifth of the library was added after this comparison: most of its magnets, ordered alloys and semimetals, every crystal of over 24 atoms, and those with Pr, Nd or a noble gas. Eleven electron barriers with those metals, seven of them Cr's, were then 0.77 eV off, or 0.43 without Cr on BN, which was 2.2 eV too low. Three more were stopped unfinished.", "properties": {"electron barrier": {"bar": "missed, with an error in a change of substrate of 0.63 eV, against a bar of 0.40 and 1.31 for predicting no change", "least_change_taken_as_resolved": "0.65 eV"}, "hole barrier": {"bar": "missed, with an error in a change of substrate of 0.80 eV, against a bar of 0.40 and 1.71 for predicting no change", "least_change_taken_as_resolved": "0.8 eV"}}, "failed": {"a barrier's change between two metals on one substrate": "an error of 0.44 eV, against a bar of 0.40 and 0.38 for predicting no change", "work of separation": "an error in a change of 1.04 J/m², against a bar of 0.45 and 0.54 for predicting no change"}}, "known_limit": "Against measurements of liquid metals on crystals with a gap, this method's works of separation did worse than predicting no change. They are those of ideal, clean faces, and can be many times the measured ones, above all on diamond, SiC and nitrides.", "warnings": ["Nothing tests how far the two crystals would react in time, or whether this interface could be grown. Other faces, endings or oxygen contents can give very different values."], "caution": "Some of these results are doubtful; see the notes after them.", "substrate": {"formula": "Te2O5", "space_group": "P2_1", "lattice_lengths_A": [5.371, 4.681, 7.903], "face": "(001)", "cells_in_the_ending": 1, "outer_planes_before_relaxing": "O, Te at 0.8 Å, O₂ at 2.1 Å, O₂ at 3.0 Å (the cut goes through a plane of O₂, and leaves it partly filled, with O)", "on_the_relaxed_bare_face": "each element's outermost atom lies at a depth of 0.0 Å for O and 0.8 Å for Te", "hse06_gap_eV": 3.33, "r2scan_rvv10_gap_without_spin_orbit_coupling_eV": 2.56, "spin_orbit_coupling_included": true, "bare_ionisation_energy_eV": 8.28, "bare_electron_affinity_eV": 4.95}, "film": {"formula": "ThIr5", "space_group": "P6/mmm", "lattice_lengths_A": [5.281, 5.281, 4.333], "face": "(0001)", "cells_in_the_ending": 1, "outer_planes_before_relaxing": "ThIr₂, Ir₃ at 2.2 Å", "on_the_relaxed_bare_face": "each element's outermost atom lies at a depth of 0.0 Å for Ir and 0.3 Å for Th", "note": "The lattice lengths are the unstrained crystal's, and the bare levels the strained film's.", "bare_work_function_eV": 4.67}, "fit": "2 cells of ThIr₅(0001) on 2 of Te₂O₅(001), with [11-20] along [100], in 50.3 Å² and 120 atoms; the film is strained by +2.3% and +1.7% in the plane and −1.1% along its normal", "values": {"electron_barrier_eV": 0.82, "hole_barrier_eV": 2.51, "work_of_separation_J_per_m2": 2.0, "shortest_distance_across_A": 2.1, "interface_dipole_eV": -1.1}, "standard_errors": {}, "definitions": {"electron_barrier_eV": "The substrate's conduction edge less the Fermi level.", "hole_barrier_eV": "The Fermi level less the substrate's valence edge.", "work_of_separation_J_per_m2": "The energy to part the interface into two relaxed slabs, with the film still strained.", "shortest_distance_across_A": "The shortest distance between an atom of the substrate and one of the film.", "interface_dipole_eV": "How far joining raises the film's levels against the substrate's, from where a common vacuum level puts them."}, "search": ["the learned potential PET-MAD, with D3's dispersion, relaxed 32 placings of 2 pairs of endings, and has a work of separation of 2.20 J/m² for this one", "Te₂O₅ ends, before relaxing and in one cell of its face, in O, Te at 0.8 Å, O₂ at 2.1 Å, O₂ at 3.0 Å (the cut goes through a plane of O₂, and leaves it partly filled, with O)", "ThIr₅ ends, before relaxing and in one cell of its face, in ThIr₂, Ir₃ at 2.2 Å"], "other_endings": ["in the same DFT with ThIr₅ ending in Ir₃, ThIr₂ at 2.2 Å, which ranks 0.28 J/m² behind: electron barrier 0.86 eV, hole barrier 2.47 eV, dipole −0.46 eV and work of separation 1.68 J/m², with a bare work function of 5.35 eV for ThIr₅ and Ir–O nearest across (its joined cell's furthest atom, of O, moved 1.37 Å; less sure, for a rearranged joined cell and a slab that may have changed form)"], "bonding": "shortest distance across 2.10 Å (Ir–O, the film's atom first); contacts within 1.17 times their covalent radii and 0.7 Å of both atoms' shortest: Ir–O 4.0 per nm² at 2.10–2.17 Å, Th–O 4.0 per nm² at 2.29–2.34 Å, Ir–Te 4.0 per nm² at 2.67–2.69 Å", "structure": {"cell_A": [[0.0, 5.371, 0.0], [-9.362, 0.0, 0.0], [0.0, 0.0, 48.0]], "symbols": "O Te O O O O Te Te O O O O Te O O Te O O O O Te Te O O O O Te O O Te O O O O Te Te O O O O Te O O Te O O O O Te Te O O O O Te O O Te O O O O Te Te O O O O Te O O Te O O O O Te Te O O O O Te O Ir Ir Ir Th Ir Ir Ir Ir Ir Th Ir Ir Ir Ir Ir Th Ir Ir Ir Ir Ir Th Ir Ir Ir Ir Ir Th Ir Ir Ir Ir Ir Th Ir Ir", "substrate_atoms": 84, "positions_from_the_learned_potential_A": [[-2.92, 0.84, 6.61], [-4.41, 1.3, 7.5], [-3.73, 2.68, 8.73], [-4.26, 5.3, 8.88], [-1.68, 1.24, 9.7], [-1.61, 3.91, 9.74], [-2.85, 2.62, 10.41], [-0.53, 5.28, 10.56], [-3.95, 3.98, 11.23], [-4.0, 1.3, 11.26], [-1.89, 2.54, 12.07], [-1.36, 5.24, 12.25], [-2.33, 1.25, 13.43], [-0.69, 1.57, 14.27], [-3.03, 2.97, 14.37], [-4.67, 3.29, 15.2], [-3.7, 4.67, 16.38], [-4.24, 2.01, 16.56], [-1.62, 3.3, 17.37], [-1.63, 0.62, 17.4], [-2.85, 4.66, 18.03], [-0.5, 1.94, 18.23], [-3.97, 0.62, 18.86], [-3.96, 3.31, 18.9], [-1.9, 4.59, 19.7], [-1.36, 1.94, 19.88], [-2.33, 3.32, 21.06], [-0.69, 3.63, 21.9], [-3.03, 5.04, 21.99], [-4.67, 5.35, 22.83], [-3.74, 1.38, 24.09], [-4.23, 4.1, 24.24], [-1.65, 5.34, 25.06], [-1.63, 2.66, 25.07], [-2.87, 1.36, 25.74], [-0.5, 4.01, 25.86], [-4.0, 2.7, 26.59], [-3.97, 5.34, 26.65], [-1.94, 1.26, 27.44], [-1.4, 3.87, 27.57], [-2.4, 5.13, 28.65], [-0.66, 0.21, 29.47], [-7.6, 0.84, 6.61], [-9.09, 1.3, 7.5], [-8.41, 2.68, 8.73], [-8.94, 5.3, 8.88], [-6.36, 1.24, 9.7], [-6.29, 3.91, 9.74], [-7.53, 2.62, 10.41], [-5.21, 5.28, 10.56], [-8.63, 3.98, 11.23], [-8.69, 1.3, 11.26], [-6.57, 2.54, 12.07], [-6.04, 5.24, 12.25], [-7.01, 1.25, 13.43], [-5.37, 1.57, 14.27], [-7.71, 2.97, 14.37], [-9.35, 3.29, 15.2], [-8.38, 4.67, 16.38], [-8.92, 2.01, 16.56], [-6.3, 3.3, 17.37], [-6.31, 0.62, 17.4], [-7.53, 4.66, 18.03], [-5.19, 1.94, 18.23], [-8.65, 0.62, 18.86], [-8.64, 3.31, 18.9], [-6.58, 4.59, 19.7], [-6.04, 1.94, 19.88], [-7.01, 3.32, 21.06], [-5.37, 3.63, 21.9], [-7.71, 5.04, 21.99], [-9.35, 5.35, 22.83], [-8.44, 1.38, 24.06], [-8.89, 4.08, 24.22], [-6.32, 0.01, 25.02], [-6.33, 2.69, 25.01], [-7.54, 1.37, 25.7], [-5.23, 4.01, 25.89], [-8.66, 2.7, 26.57], [-8.67, 0.02, 26.62], [-6.55, 1.36, 27.37], [-6.19, 4.0, 27.53], [-7.07, 0.05, 28.72], [-5.27, 0.11, 29.5], [-2.11, 0.15, 41.39], [-4.42, 4.14, 41.34], [-2.06, 2.84, 41.38], [-4.41, 1.46, 39.41], [-1.34, 1.47, 39.31], [-2.82, 4.17, 39.31], [-2.26, 0.25, 37.17], [-4.43, 4.0, 37.21], [-1.91, 2.94, 37.18], [-4.43, 1.64, 35.33], [-1.31, 1.31, 35.0], [-2.84, 4.36, 35.01], [-2.12, 0.18, 32.75], [-4.4, 4.14, 32.98], [-1.95, 2.88, 33.05], [-4.49, 1.3, 31.28], [-1.27, 1.77, 30.7], [-3.01, 3.63, 30.76], [-6.79, 2.84, 41.39], [-9.1, 1.46, 41.34], [-6.74, 0.15, 41.38], [-9.09, 4.14, 39.41], [-6.02, 4.15, 39.31], [-7.5, 1.48, 39.31], [-6.94, 2.94, 37.17], [-9.11, 1.32, 37.21], [-6.59, 0.25, 37.18], [-9.11, 3.98, 35.26], [-6.03, 4.34, 35.0], [-7.55, 1.26, 34.99], [-6.66, 2.72, 33.05], [-9.08, 1.4, 32.88], [-6.82, 0.02, 32.72], [-9.19, 4.26, 31.19], [-5.89, 3.8, 30.72], [-7.63, 1.92, 30.73]], "relaxed_positions_A": [[-2.92, 0.84, 6.61], [-4.41, 1.3, 7.5], [-3.73, 2.68, 8.73], [-4.26, 5.3, 8.88], [-1.68, 1.24, 9.7], [-1.61, 3.91, 9.74], [-2.85, 2.62, 10.41], [-0.53, 5.28, 10.56], [-3.95, 3.98, 11.23], [-4.0, 1.3, 11.26], [-1.89, 2.54, 12.07], [-1.36, 5.24, 12.25], [-2.33, 1.25, 13.43], [-0.69, 1.57, 14.27], [-3.03, 2.97, 14.37], [-4.67, 3.29, 15.2], [-3.7, 4.67, 16.38], [-4.24, 2.01, 16.56], [-1.62, 3.3, 17.37], [-1.63, 0.62, 17.4], [-2.85, 4.66, 18.03], [-0.5, 1.94, 18.23], [-3.97, 0.62, 18.86], [-3.96, 3.31, 18.9], [-1.9, 4.59, 19.7], [-1.36, 1.94, 19.88], [-2.33, 3.32, 21.06], [-0.69, 3.63, 21.9], [-3.03, 5.04, 21.99], [-4.67, 5.35, 22.83], [-3.71, 1.34, 24.06], [-4.26, 4.08, 24.21], [-1.63, 5.34, 24.99], [-1.64, 2.67, 25.03], [-2.85, 1.34, 25.72], [-0.5, 4.0, 25.83], [-4.0, 2.66, 26.53], [-3.95, 5.32, 26.57], [-1.89, 1.25, 27.37], [-1.41, 3.89, 27.5], [-2.33, 5.16, 28.68], [-0.57, 0.14, 29.43], [-7.6, 0.84, 6.61], [-9.09, 1.3, 7.5], [-8.41, 2.68, 8.73], [-8.94, 5.3, 8.88], [-6.36, 1.24, 9.7], [-6.29, 3.91, 9.74], [-7.53, 2.62, 10.41], [-5.21, 5.28, 10.56], [-8.63, 3.98, 11.23], [-8.69, 1.3, 11.26], [-6.57, 2.54, 12.07], [-6.04, 5.24, 12.25], [-7.01, 1.25, 13.43], [-5.37, 1.57, 14.27], [-7.71, 2.97, 14.37], [-9.35, 3.29, 15.2], [-8.38, 4.67, 16.38], [-8.92, 2.01, 16.56], [-6.3, 3.3, 17.37], [-6.31, 0.62, 17.4], [-7.53, 4.66, 18.03], [-5.19, 1.94, 18.23], [-8.65, 0.62, 18.86], [-8.64, 3.31, 18.9], [-6.58, 4.59, 19.7], [-6.04, 1.94, 19.88], [-7.01, 3.32, 21.06], [-5.37, 3.63, 21.9], [-7.71, 5.04, 21.99], [-9.35, 5.35, 22.83], [-8.41, 1.36, 24.03], [-8.9, 4.07, 24.19], [-6.3, 0.0, 24.98], [-6.34, 2.68, 25.0], [-7.53, 1.35, 25.68], [-5.22, 4.0, 25.87], [-8.67, 2.67, 26.51], [-8.67, 0.0, 26.55], [-6.57, 1.36, 27.34], [-6.16, 4.02, 27.48], [-7.02, 0.12, 28.76], [-5.21, 0.03, 29.48], [-1.99, 0.07, 41.4], [-4.31, 4.06, 41.35], [-1.94, 2.76, 41.39], [-4.29, 1.38, 39.42], [-1.23, 1.39, 39.32], [-2.71, 4.09, 39.32], [-2.15, 0.17, 37.18], [-4.31, 3.92, 37.22], [-1.79, 2.86, 37.19], [-4.3, 1.53, 35.27], [-1.27, 1.2, 35.02], [-2.67, 4.3, 35.02], [-1.98, 0.06, 32.76], [-4.29, 4.0, 33.03], [-1.89, 2.74, 33.01], [-4.35, 1.21, 31.24], [-1.08, 1.72, 30.71], [-2.9, 3.6, 30.77], [-6.67, 2.76, 41.4], [-8.99, 1.38, 41.35], [-6.62, 0.07, 41.39], [-8.97, 4.07, 39.42], [-5.91, 4.07, 39.32], [-7.39, 1.41, 39.32], [-6.83, 2.86, 37.18], [-8.99, 1.24, 37.22], [-6.47, 0.18, 37.19], [-8.98, 3.94, 35.22], [-5.93, 4.28, 35.04], [-7.33, 1.17, 35.01], [-6.62, 2.73, 33.03], [-8.97, 1.38, 33.0], [-6.66, 0.03, 32.75], [-9.05, 4.23, 31.19], [-5.76, 3.71, 30.72], [-7.56, 1.82, 30.78]], "largest_force_eV_per_A": 0.132}, "notes_on_the_results": {"warnings": ["Te₂O₅'s bare levels, and so the dipole, are those of its partly filled plane, and may be far from a real surface's. So may the line-up, where the crystals hardly bond.", "In the joined cell, through much of the slab of ThIr₅, some distances between neighbours have changed by about 0.3 Å beyond any strain, so it may no longer have the structure that is named."]}, "run_times": ["structure search with the learned potential PET-MAD and D3 (120 atoms): 382 s on 16 vCPUs (AMD EPYC).", "r²SCAN+rVV10 potentials and edges of a bulk crystal in our DFT code (14 atoms): 13 s on 16 vCPUs (AMD EPYC).", "HSE06 band edges of a bulk crystal in our DFT code (14 atoms): 17 s on 16 vCPUs (AMD EPYC).", "r²SCAN+rVV10 relaxation of a slab in our DFT code, 6 runs (36 to 120 atoms): 160 to 1,903 s each on 16 vCPUs (Intel Xeon).", "r²SCAN+rVV10 single point of a slab in our DFT code, 5 runs (36 to 120 atoms): 75 to 331 s each on 16 vCPUs (AMD EPYC, Intel Xeon)."]}